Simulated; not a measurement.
{"series": "The Σ17 (530)[001] symmetric tilt boundary in diamond crystals", "what_changes": "the crystal", "about": "These values are gathered from the members' own records, and the series may have further members that aren't given here. A pair of members is compared in the methods that have both. The methods disagree on it if two put it in opposite orders, each by more than any stated margin, and it's otherwise too close to tell if one is within that margin. Signs are counted likewise. A percentage is null where the mean size is within the margin. Agreement between methods doesn't show that they're right.", "quantities": [{"quantity": "the boundary's energy, in J/m²", "methods_and_checks": [{"for": ["C"], "about": "DFT at 0 K in the DFT code, on the lowest form that a search with potentials found, but for any that was set aside. r²SCAN relaxed it, and HSE06 and PBEsol are single points, scaled to their own bulk volumes. The parted faces keep the boundary's repeat, or a small multiple of it, with no larger reconstruction, and may keep part of the boundary. A larger repeat or a further search may find a weaker cut. Our energies of semiconductors' boundaries have no lab check, as we found no usable measurement in Si or Ge."}, {"for": ["Ge", "Si"], "about": "DFT at 0 K in the DFT code, on the lowest form that a search with potentials found, but for any that was set aside. r²SCAN relaxed it, and HSE06 and PBEsol are single points, scaled to their own bulk volumes. The parted faces keep the boundary's repeat, with no larger reconstruction, and may keep part of the boundary. A larger repeat or a further search may find a weaker cut. Our energies of semiconductors' boundaries have no lab check, as we found no usable measurement in Si or Ge."}], "members": [{"member": "C", "r²SCAN": 3.875, "HSE06": 3.971, "PBEsol": 3.715}, {"member": "Ge", "r²SCAN": 0.554, "HSE06": 0.562, "PBEsol": 0.468}, {"member": "Si", "r²SCAN": 0.644, "HSE06": 0.638, "PBEsol": 0.538}], "agreement": {"margin": 0.02, "all methods": {"on_each_member's_sign": {"agree": 3, "disagree": 0}, "on_each_pair's_order": {"agree": 3, "disagree": 0}}, "HSE06 against r²SCAN": {"on_each_member's_sign": {"agree": 3, "disagree": 0}, "on_each_pair's_order": {"agree": 3, "disagree": 0}, "mean_difference": 0.0327, "mean_absolute_difference_as_percent_of_the_mean_size": 2.2, "mean_absolute_difference_in_changes_between_members_as_percent_of_their_mean_size": 3.1}, "PBEsol against r²SCAN": {"on_each_member's_sign": {"agree": 3, "disagree": 0}, "on_each_pair's_order": {"agree": 3, "disagree": 0}, "mean_difference": -0.117, "mean_absolute_difference_as_percent_of_the_mean_size": 6.9, "mean_absolute_difference_in_changes_between_members_as_percent_of_their_mean_size": 2.2}}}, {"quantity": "the work of separation, in J/m²", "methods_and_checks": [{"for": ["C"], "about": "DFT at 0 K in the DFT code, on the lowest form that a search with potentials found, but for any that was set aside. r²SCAN relaxed it, and HSE06 and PBEsol are single points, scaled to their own bulk volumes. The parted faces keep the boundary's repeat, or a small multiple of it, with no larger reconstruction, and may keep part of the boundary. A larger repeat or a further search may find a weaker cut. Our energies of semiconductors' boundaries have no lab check, as we found no usable measurement in Si or Ge."}, {"for": ["Ge", "Si"], "about": "DFT at 0 K in the DFT code, on the lowest form that a search with potentials found, but for any that was set aside. r²SCAN relaxed it, and HSE06 and PBEsol are single points, scaled to their own bulk volumes. The parted faces keep the boundary's repeat, with no larger reconstruction, and may keep part of the boundary. A larger repeat or a further search may find a weaker cut. Our energies of semiconductors' boundaries have no lab check, as we found no usable measurement in Si or Ge."}], "members": [{"member": "C", "r²SCAN": 7.28, "HSE06": 8.02, "PBEsol": 7.81}, {"member": "Ge", "r²SCAN": 1.84, "HSE06": 1.85, "PBEsol": 1.7}, {"member": "Si", "r²SCAN": 2.62, "HSE06": 2.66, "PBEsol": 2.55}], "agreement": {"margin": 0.04, "all methods": {"on_each_member's_sign": {"agree": 3, "disagree": 0}, "on_each_pair's_order": {"agree": 3, "disagree": 0}}, "HSE06 against r²SCAN": {"on_each_member's_sign": {"agree": 3, "disagree": 0}, "on_each_pair's_order": {"agree": 3, "disagree": 0}, "mean_difference": 0.263, "mean_absolute_difference_as_percent_of_the_mean_size": 6.7, "mean_absolute_difference_in_changes_between_members_as_percent_of_their_mean_size": 13.4}, "PBEsol against r²SCAN": {"on_each_member's_sign": {"agree": 3, "disagree": 0}, "on_each_pair's_order": {"agree": 3, "disagree": 0}, "mean_difference": 0.107, "mean_absolute_difference_as_percent_of_the_mean_size": 6.3, "mean_absolute_difference_in_changes_between_members_as_percent_of_their_mean_size": 12.3}}}, {"quantity": "the excess volume, in Å³/Å²", "methods_and_checks": [{"for": ["C"], "about": "DFT at 0 K in the DFT code, on the lowest form that a search with potentials found, but for any that was set aside. r²SCAN relaxed it, and HSE06 and PBEsol are single points, scaled to their own bulk volumes. The parted faces keep the boundary's repeat, or a small multiple of it, with no larger reconstruction, and may keep part of the boundary. A larger repeat or a further search may find a weaker cut. Our energies of semiconductors' boundaries have no lab check, as we found no usable measurement in Si or Ge."}, {"for": ["Ge", "Si"], "about": "DFT at 0 K in the DFT code, on the lowest form that a search with potentials found, but for any that was set aside. r²SCAN relaxed it, and HSE06 and PBEsol are single points, scaled to their own bulk volumes. The parted faces keep the boundary's repeat, with no larger reconstruction, and may keep part of the boundary. A larger repeat or a further search may find a weaker cut. Our energies of semiconductors' boundaries have no lab check, as we found no usable measurement in Si or Ge."}], "members": [{"member": "C", "r²SCAN": 0.09}, {"member": "Ge", "r²SCAN": 0.07}, {"member": "Si", "r²SCAN": 0.01}]}]}